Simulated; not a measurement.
{"formula": "Mg3Pd2Al", "space_group": "Fd-3m", "property": "plasma frequency and Fermi velocity", "method": {"name": "r²SCAN", "program": "The DFT code and BoltzTraP2 26.3.1", "known_error": "In our tests on 28 metals, its plasma frequencies missed the measured ones by 13% in the median and were mostly too high, most of all in the magnets Fe and FeSn, at 1.7 and 2.6 times the measured."}, "notes": ["BoltzTraP2 interpolated the bands from 2456 irreducible k-points. The sums over the Fermi surface are at 300 K, without spin–orbit coupling. The plasma frequency is Drude's, unscreened. All electrons are taken to have one mean free path λ, which isn't calculated. Correlations that make electrons heavier are left out."], "structure": {"origin_choice": 2, "cell": {"a": 11.836}, "sites": [["Mg", "48f", 0.4313, 0.125, 0.125], ["Pd", "32e", 0.2125, 0.2125, 0.2125], ["Al", "16c", 0, 0, 0]], "relaxed_in": "r²SCAN", "starting_structure": "a guess, made by putting other elements into another crystal's structure, and relaxing or resizing it with learned potentials"}, "values": {"plasma_frequency_eV": 4.98, "rms_fermi_velocity_1e5_m_per_s": 7.26, "resistivity_times_mean_free_path_1e-16_ohm_m2": 15.5}, "ground_state": {"method": "r²SCAN", "program": "dft", "energy_above_hull_meV_per_atom": 0, "magnetic_order": "none"}, "notes_on_the_results": {"notes": ["On their own k-mesh, these sums have 0.31 states per eV and atom at the Fermi level."]}, "run_times": {"this_property": ["r²SCAN single point with band energies, 17 runs (24 atoms, 5×5×5 k-mesh): from 7 s (bands at 16 k-points) to 1.7 min (bands at 320 k-points) on 16 vCPUs, summing to 11 min.", "BoltzTraP2, band interpolation and Boltzmann transport, 7 runs (24 atoms, 8 bands): from 6 s (16 irreducible k-points) to 84 s (2,456 irreducible k-points) on 4 vCPUs (Intel Xeon), summing to 2.3 min.", "Together these used 3.2 vCPU-hours."]}}